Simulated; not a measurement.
{"what": "One O atom of 5 eV hits a monolayer of WSe₂, along the normal, as an ion from a plasma would", "aimed_at": "point 1 of an evenly scattered sequence", "series": "Other records change one of the energy, the projectile, the angle, the aim and the surface.", "method": "Born–Oppenheimer dynamics on r²SCAN forces from plane-wave PAW DFT in VASP, at a cutoff of 400 eV, with the PAW files Se_GW, W_sv_GW and O_GW_new, the Γ point, Gaussian smearing of 0.08 eV and no dipole correction. Our script moved the atoms by velocity Verlet, with a varying time step. The slab was relaxed in r²SCAN, to forces of 0.03 eV/Å, and starts at rest, with no thermal or zero-point motion. The O arrives as a neutral atom with 5 eV far from the surface, and stands for an ion that has been neutralised on its way in. It starts spin-polarised, and the total spin is free to change. A lower spin is tried as it nears an atom, and is taken once it's the lower state, with the difference going into the projectile's motion. Atoms over 6.8 Å to the side of the first contact have a weak friction, which takes up what would have spread sideways, unless the projectile has touched them or they're off their sites. Spin-polarised states are tried as atoms come loose. They're also tried every 70 steps while a bond is broken. If a trial's state is lower, and the atom or group that gains the moment is loose, that gets the difference back as motion, having been pulled back by too high a state. Otherwise the difference is lost. Whatever comes clear of the slab is taken out of the cell, and its energy is corrected for the rest of its way by calculating it and the slab apart. The run ends 60 fs after the last atom had 1 eV or was on its way out, or at a limit of time or steps. It goes on for up to 510 fs after the hardest collision while a halogen, or a projectile heavier than He, is driven in and most of the energy is potential, since it may then rebound. If a bond has changed, or the slab has gained or lost an atom, it's then relaxed with its back held, which is a sudden quench.", "surface": "The sheet has the bulk crystal's lattice, and hangs free. For this impact it was repeated sideways, to 1.94 times the area. The cell is W₃₁Se₆₂, over 292 Å², and 3.3 Å thick.", "known_errors": "This is one trajectory, and no yield or mean. The first collision changes smoothly with the aim and the energy, but what leaves and what damage stays can change wholly with a shift of a few tenths of an Å, as a real surface's vibrations would bring. The surface is undamaged, where one under a plasma is soon disordered. The electrons stay in their ground state, so an ion's neutralisation energy and any heating of the electrons are left out. A real atom needs spin–orbit coupling to change its total spin, and so may well keep it through a collision in which this one loses it. The usual cells' sizes and frictions were tested with the learned potential NEP89 and a ZBL repulsion, on 780 impacts of Ar at 25 to 75 eV on 13 surfaces, against cells of about 800 to 1,500 atoms, which for the amorphous ones were wider but no deeper. The projectile's fate was the same in 97%, and the energy that it kept differed by a mean 0.4% of the impact's. Where either cell lost an atom off its top, both lost as many in about 70%. The counts of broken bonds differed by 28% of their mean. The sheet has no substrate, which would stiffen it, and could catch or send back what passes through. This sort of impact hasn't been checked against measurements.", "doubts": ["Some of these results are doubtful; see the notes after them."], "depths": "Depths count down from the host's top, which is the highest atom of its own elements in the slab at rest, outside any loose molecule, and are negative above that. Bonds are judged by distance.", "first_atoms_near_the_line_of_flight_in_r²SCAN": [{"atom": "Se", "depth_Å": 0.0, "off_the_line_by_Å": 0.51, "bonded_to": "3 W", "its_shortest_bond_Å": 2.53, "Bader_charge_e": -0.57}, {"atom": "W", "depth_Å": 1.67, "off_the_line_by_Å": 1.48, "bonded_to": "6 Se", "its_shortest_bond_Å": 2.53, "Bader_charge_e": 1.14}, {"atom": "W", "depth_Å": 1.67, "off_the_line_by_Å": 1.98, "bonded_to": "6 Se", "its_shortest_bond_Å": 2.53, "Bader_charge_e": 1.14}, {"atom": "Se", "depth_Å": 3.33, "off_the_line_by_Å": 0.51, "bonded_to": "3 W", "its_shortest_bond_Å": 2.53, "Bader_charge_e": -0.57}], "the_hardest_collision": {"about": "The step with the greatest force on the projectile, before anything had left. Its potential energy counts from the slab at rest and the projectile far away, and is a single point in each method on r²SCAN's structures.", "fs": 30.0, "depth_Å": -1.17, "nearest_atom": "Se", "distance_Å": 1.29, "r²SCAN_force_eV_per_Å": 42.2, "the_projectile's_kinetic_energy_eV": 0.76, "potential_energy_eV": {"r²SCAN": 3.64, "r²SCAN+rVV10": 3.57, "PBEsol": 3.04, "RPBE": 4.12}, "the_methods'_spread": "1.08 eV, which is 22% of the impact's energy", "potential_energy_in_tests_eV": {"r²SCAN with a cutoff of 600 eV": 3.56, "r²SCAN with more k-points": 3.64}}, "starting_structure": {"about": "36 atoms at and beneath the first contact, relaxed in r²SCAN. All places are in Cartesian Å, with x and y from the aim, and z from the host's top. The line of flight crosses x = y = 0 at z = 2.00.", "cell": [[11.55, -14.289, 0.0], [6.6, 17.147, 0.0], [0.0, 0.0, 17.3]], "r²SCAN_gap_on_these_k-points_eV": 2.23, "atoms": ["Se -0.51 -0.01 0.00", "Se 2.79 -0.01 0.00", "Se 1.14 2.85 0.00", "Se 1.14 -2.87 0.00", "Se -2.16 2.85 0.00", "Se -2.16 -2.87 0.00", "Se -3.81 -0.01 0.00", "Se 4.44 2.85 0.00", "Se 4.44 -2.87 0.00", "Se -0.51 5.70 0.00", "Se -0.51 -5.73 0.00", "Se 6.09 -0.01 0.00", "Se -5.46 2.85 0.00", "Se -5.46 -2.87 0.00", "Se 2.79 5.70 0.00", "W 1.14 0.94 -1.67", "W -0.51 -1.92 -1.67", "W -2.16 0.94 -1.67", "W 2.79 -1.92 -1.67", "W -0.51 3.80 -1.67", "W -3.81 -1.92 -1.67", "W 4.44 0.94 -1.67", "W 2.79 3.80 -1.67", "W 1.14 -4.78 -1.67", "W -2.16 -4.78 -1.67", "W -3.81 3.80 -1.67", "W -5.46 0.94 -1.67", "Se -0.51 -0.01 -3.33", "Se 2.79 -0.01 -3.33", "Se 1.14 2.85 -3.33", "Se 1.14 -2.87 -3.33", "Se -2.16 2.85 -3.33", "Se -2.16 -2.87 -3.33", "Se -3.81 -0.01 -3.33", "Se 4.44 2.84 -3.33", "Se 4.44 -2.87 -3.33"]}, "notes_on_the_results": {"doubts": ["The total energy rose by up to 0.18 eV (4% of the impact's energy)."]}, "run_times": ["r²SCAN relaxation in VASP (93 atoms): 1,131 s on 32 vCPUs (AMD EPYC).", "single points of a free atom or molecule in VASP, in several spin states (r²SCAN), 2 runs (1 atoms): 46 to 85 s each on 16 vCPUs (AMD EPYC).", "a leg of a r²SCAN trajectory in VASP, 4 runs (94 atoms): 1,080 to 8,887 s each on 32 vCPUs (AMD EPYC, Intel Xeon).", "single points in VASP (r²SCAN, r²SCAN+rVV10, PBEsol, RPBE), 2 runs (93 to 94 atoms): 369 to 414 s each on 32 vCPUs (AMD EPYC, Intel Xeon).", "single points of a free atom or molecule in VASP, in several spin states (r²SCAN, r²SCAN+rVV10, PBEsol, RPBE) (1 atoms): 234 s on 16 vCPUs (AMD EPYC).", "r²SCAN single point in VASP, with Bader's charges by critic2 (93 atoms): 375 s on 32 vCPUs (Intel Xeon).", "single point in VASP (r²SCAN), 4 runs (93 to 94 atoms): 583 to 1,118 s each on 32 vCPUs (AMD EPYC)."]}